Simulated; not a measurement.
{"property": "nucleation of a metal on a surface: a small cluster", "metal": "W", "atoms": 3, "substrate": "monolayer 1T-SnS₂", "series": ["W clusters on monolayer 1T-SnS₂, by the number of atoms", "Clusters of 3 atoms on monolayer 1T-SnS₂, by the metal", "Clusters of 3 W atoms, by the substrate"], "slab": "It's one free-standing layer. Its cell has 48 atoms.", "method": "Plane-wave PAW DFT, with a dipole correction, a 2×2 k-mesh and 0.03 eV of Gaussian smearing, from which the energies are extrapolated to none. r²SCAN+rVV10 (cutoff 450 eV) chose the structures. PBEsol (420 eV) and rev-vdW-DF2 (420 eV) relaxed those again wherever they give a value, with no wider search. Each of these has its own lattice constant. In the DFT code each final energy had a search for lower electronic states with collinear spins, which doesn't try every magnetic order. There is no spin–orbit, zero-point or thermal term, and no vibrations were calculated. The free atom is in each method's lowest state, which needn't be the real atom's.", "search": "The learned potentials PET-MAD-S v1.6.0 and PET-OMat-S v1.0.0 (with D3) and a third one relaxed 530 random, grown and altered starts, and any that split or came within 4.3 Å of its periodic image was dropped. r²SCAN+rVV10 at 450 eV on a 1×1 k-mesh shifted off Γ began to relax 9 of their low structures, and went on with 2, of which 1 had the full settings. A potential also chose some of the relaxations' steps, but every structure here ends on DFT's own forces (at most 0.06 eV/Å, or 0.08 in the other relaxed methods).", "definitions": "On the learned potentials most of this metal's clusters break bonds of this surface, so flat and heaped ones aren't compared. The energies are of the lowest structure that was met by relaxing clusters onto the surface, and include any reaction, so the binding against free atoms is only a lower bound. A positive binding is a gain.", "known_errors": "This method missed our own marks against measurements. In r²SCAN+rVV10, dimers' binding on metals had a median error of 47% (0.09 eV; always guessing the measured median gives 34%), too strong in 6 of 14, with the right sign in 10 of 11 changes over 0.1 eV. Lone atoms' binding, nearly all on metals, had a median error of 26% (0.53 eV; always guessing the measured median gives 15%), too strong in 21 of 26, with the right sign in 48 of 62 changes over 0.1 eV. Whether the flat cluster of six is the lower gave the observed wetting in 50 of 59 pairs, and wrongly said 'wets' in 9 and 'does not wet' in 0, while guessing that metals alone are wetted gets 50. No nitride, silica or passivated face was among these. A search of twice the effort from another seed, on 5 random pairs of this sort, ended over 0.1 eV lower for 3 of 10 structures and as much higher for 1 (by at most 0.6 eV, or 4% of that one's binding against free atoms).", "doubts": ["Some of these results are doubtful; see the notes after them."], "energies_eV": {"binding per atom, against lone adatoms": {"r²SCAN+rVV10": 0.77, "PBEsol": 0.73, "rev-vdW-DF2": 0.72}, "energy per atom over the bulk metal": {"r²SCAN+rVV10": 1.17, "PBEsol": 0.83, "rev-vdW-DF2": 0.61}, "binding per atom, against free atoms": {"r²SCAN+rVV10": 7.19, "PBEsol": 8.31, "rev-vdW-DF2": 8.12}}, "agreement_on_the_sign": {"binding per atom, against lone adatoms": "all 3 methods agree"}, "structures_in_r²SCAN+rVV10": {"surface_cell_ang": [[14.62, 0.0], [7.31, 12.66]], "lowest": {"shape": "planar", "distances_between_neighbours_ang": [2.64, 2.65, 2.87], "each_atom's_nearest_in_the_slab_ang": ["S 2.30, S 2.36, S 2.37", "S 2.25, S 2.25, S 2.28, S 2.34", "S 2.25, S 2.28, S 2.33, S 2.33"], "heights_over_the_clean_slab's_highest_atom_but_H_ang": [-0.55, 1.3, 1.12], "slab_bonds_parted": {"S–Sn": 9}, "largest_move_of_a_slab_atom_but_H_ang": 6.83, "bader_charge_e": 3.84, "atoms'_Hirshfeld_moments_muB": [0.0, 0.0, 0.0], "moment_of_the_cell_muB": 0.0, "highest_filled_and_lowest_empty_level_on_the_mesh_from_the_vacuum_eV": [-5.48, -4.9], "binding_within_the_cluster_lifted_off_and_frozen_eV": 5.72, "binding_of_that_frozen_cluster_to_the_slab_eV": 15.83, "distance_to_its_periodic_image_ang": 11.8, "atoms_from_its_middle_ang": ["W -0.74 0.53 -1.17", "W 1.11 0.96 0.68", "W -0.37 -1.49 0.50"], "nearest_slab_atoms_ang": ["S -2.39 -0.62 0.06", "S -0.56 2.40 0.26", "S 3.01 2.06 0.17", "S 1.22 -0.66 -0.92", "S -0.65 -3.63 -0.36", "S 0.37 -0.41 2.42", "Sn -2.84 1.77 -2.40", "Sn -0.90 -1.25 -3.37", "Sn 0.62 1.52 -3.47"]}}, "lone_adatom": {"binding_against_the_free_atom_eV": {"r²SCAN+rVV10": 6.41, "PBEsol": 7.58, "rev-vdW-DF2": 7.4}, "in_r²SCAN+rVV10": {"each_atom's_nearest_in_the_slab_ang": ["S 2.25, S 2.25, S 2.25"], "heights_over_the_clean_slab's_highest_atom_but_H_ang": [-0.15], "largest_move_of_a_slab_atom_but_H_ang": 1.04, "bader_charge_e": 1.22, "atoms'_Hirshfeld_moments_muB": [0.0], "moment_of_the_cell_muB": 0.0, "highest_filled_and_lowest_empty_level_on_the_mesh_from_the_vacuum_eV": [-6.73, -5.45]}}, "free_atom's_unpaired_electrons": {"r²SCAN+rVV10": 6.0, "PBEsol": 6.0, "rev-vdW-DF2": 6.0, "HSE06+D3(BJ)": 6.0}, "bulk_metal_cohesive_energy_eV": {"r²SCAN+rVV10": 8.35, "PBEsol": 9.14, "rev-vdW-DF2": 8.73}, "clean_slab_in_r²SCAN+rVV10": {"band_edges_from_the_vacuum_on_a_3x3_mesh_through_Gamma_eV": [-7.12, -5.16]}, "other_runs": "Those of the lone adatom, the clean slab and the other references are in this pair's record of two atoms, and each smaller cluster's in its own.", "notes_on_the_results": {"doubts": ["On the learned potentials, bonds of the slab parted under 63% of the clusters of four that were let down on it. Such structures are many, so a lower one may well have been missed, for the lone adatom too."]}, "run_times": ["relaxations with a learned potential, and not DFT, 2 runs (51 atoms): 12 to 21 s each on one shared H100.", "search for a cluster's structures on the learned potential PET-MAD-S v1.6.0 (51 atoms): 431 s on 8 vCPUs (Intel Xeon).", "search for a cluster's structures on the learned potential PET-OMat-S v1.0.0 (51 atoms): 454 s on 8 vCPUs (Intel Xeon).", "r²SCAN+rVV10 points of a first look at a cluster, in the DFT code, 6 runs (51 atoms): 222 to 455 s each on 8 vCPUs (AMD EPYC, AMD EPYC 9755, Intel Xeon).", "r²SCAN+rVV10 points of a first look at a cluster (first steps chosen on PET-MAD-S v1.6.0, corrected to them), in the DFT code, 2 runs (51 atoms): 205 to 370 s each on 8 vCPUs (AMD EPYC, Intel Xeon).", "r²SCAN+rVV10 points of a first look at a cluster (first steps chosen on PET-OMat-S v1.0.0, corrected to them), in the DFT code (51 atoms): 482 s on 8 vCPUs (Intel Xeon).", "r²SCAN+rVV10 points that relax a cluster (first steps chosen on PET-MAD-S v1.6.0, corrected to them), in the DFT code (51 atoms): 288 s on 8 vCPUs (AMD EPYC 9755).", "r²SCAN+rVV10 points that relax a cluster (first steps chosen on PET-OMat-S v1.0.0, corrected to them), in the DFT code (51 atoms): 76 s on 8 vCPUs (AMD EPYC 9755).", "r²SCAN+rVV10 points that relax a cluster, with the search for lower states (first steps chosen on PET-MAD-S v1.6.0, corrected to them), in the DFT code (51 atoms): 390 s on 16 vCPUs (Intel Xeon).", "PBEsol points that relax a cluster, with the search for lower states (first steps chosen on PET-MAD-S v1.6.0, corrected to them), in the DFT code (51 atoms): 412 s on 16 vCPUs (Intel Xeon).", "rev-vdW-DF2 points that relax a cluster, with the search for lower states (first steps chosen on PET-MAD-S v1.6.0, corrected to them), in the DFT code (51 atoms): 476 s on 16 vCPUs (Intel Xeon).", "r²SCAN+rVV10 single points of a cluster lifted off its slab, with the search for lower states, in the DFT code (3 atoms): 301 s on 8 vCPUs (AMD EPYC 9755)."]}